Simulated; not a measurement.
{"subject": "a clean grain boundary", "material": "TaC (rock salt)", "boundary": "Σ3 (111)[1-10] symmetric tilt boundary", "method": "Plane-wave PAW DFT in our DFT code, at 0 K, without vibrations or spin–orbit coupling. The cell is a periodic bicrystal of 20 atoms, with two equivalent boundaries about 13 Å apart. r²SCAN relaxed its atoms (to 0.01 eV/Å, from a shaken start in place of the program's test for saddles) and its third vector, with the other two held at r²SCAN's bulk lattice. The boundary's energy is the bicrystal's excess over the perfect crystal, on the same k-points in the plane. The work of separation is the energy to part one boundary into two faces in 4 times its repeat, so it has no plastic work and no larger reconstruction. The faces are as the cut leaves them, and may keep part of the boundary. They may also be rough, or rebuild within that repeat as they relax. r²SCAN relaxed the faces on a coarser mesh, and their energy is on one as fine as the bicrystal's. The values in PBEsol and RPBE are single points on r²SCAN's structures, scaled evenly to each method's own bulk volume. The bicrystal's mesh has 384 k-points, a Gaussian smearing of 0.15 eV is extrapolated to none, and the smooth cutoff's middle is 450 eV in r²SCAN, 450 eV in PBEsol and 450 eV in RPBE. The search for lower electronic states was on for these energies.", "search": "Potentials only proposed the structures. 1,021 trials, many with annealing, varied the grains' slide and the boundary's number of atoms, in repeats of up to 6 coincidence cells, at the crystal's own composition. Most ran on the learned potential NEP89, and the learned potential PET-MAD ranked the best. The first two searches, which were independent, ended on the same energy. No other form came close on the potential, and r²SCAN relaxed this one. The cut is the weaker in r²SCAN of the two weakest that the potential found in 299 trials, in the boundary's own repeat and a larger one. It tried flat and wavy cuts, and others from annealing which side each atom goes to, on a fitted count of broken bonds.", "lab_check": "Our energies of conducting compounds' boundaries have no lab check, as we found no usable measurement.", "our_tests": "These are of samples from all our crystals. Of 62 boundaries searched again, about three times as long and from other seeds, 4 fell by 3 to 5% in energy and no other by over 1%. In 30, grains 1.7 times as thick changed the energy by 1.3% on average (at most 6.5%), and the excess volume by 0.03 Å (10% of its mean). Relaxing 13 again, with no symmetry and the program's own tolerances and test for saddles, left 12 within 0.5%, while one grain of the other transformed. On six, VASP's r²SCAN was within 3% of our DFT code's in the work of separation, and in the energy within 4%, or 0.003 J/m² for a twin of 0.02.", "doubts": ["Its work of separation is an upper bound, as a larger repeat or a further search may find a weaker cut.", "Some of these results are doubtful; see the notes after them."], "geometry": {"relation": "The upper grain is the lower one turned by 180° about the boundary's normal.", "disorientation_deg": 60, "lower_grain's_directions": {"x": "[1-10]", "y": "[11-2]"}, "r²SCAN_lattice_constants_A": [4.462, 4.462, 4.462], "in_series": ["symmetric tilt about [1-10], at 109.5° (the tilt angle, which is 0° on (001))", "symmetric tilt about [11-2], at 180° (the tilt angle, which is 0° on (1-10))", "twist on (111), at 60° (the twist angle)", "the misorientation of the (111) twin, on other planes through [1-10], at 0° (the plane's inclination to (111))"]}, "boundary_energy_J_m2": {"r²SCAN": 0.221, "PBEsol": 0.209, "RPBE": 0.218}, "work_of_separation_J_m2": {"r²SCAN": 6.26, "PBEsol": 6.81, "RPBE": 5.36}, "agreement": "The methods agree on the sign of the boundary's energy, and span 5% of r²SCAN's value. The methods agree on the sign of the work of separation, and span 23% of r²SCAN's value.", "r²SCAN_plain_faces": {"about": "r²SCAN relaxed the perfect crystal's slab, 14 Å thick or more and in its smallest repeat, at the flat cut on this plane that the potential found weakest. Where the grains' planes differ, it's the mean of their two slabs. They weren't rebuilt, and here lie well above the faces that the boundary's own cut leaves. The work to those faces is the work of that cleaving less the boundary's energy.", "work_of_cleaving_the_perfect_crystal_J_m2": 8.5, "work_of_separation_to_those_faces_J_m2": 8.28}, "r²SCAN_form": {"about": "A bond joins unlike atoms within 2.79 Å, so any between like atoms go uncounted. An atom is disturbed if its nearest shells, of twelve or more atoms, lie, as a root mean square, over a tenth of the shortest bond from their places in either grain. A hole's radius is the distance from its middle to the nearest nucleus. Counts are for one boundary.", "excess_volume_A3_per_A2": 0.06, "repeat_in_coincidence_cells": 1, "repeat's_area_A2": 8.6, "the_boundary's_plane_is": "a mirror", "disturbed_atoms_per_nm2": 34.8, "net_bonds_missing_per_nm2": 0.0, "bonds_cut_in_separation_per_nm2": 34.8, "shortest_distances_A": {"bicrystal": {"C–C": 2.68, "C–Ta": 2.21, "Ta–Ta": 3.12}, "bulk": {"C–C": 3.16, "C–Ta": 2.23, "Ta–Ta": 3.16}}, "roomiest_hole's_radius_A": {"bicrystal": 1.94, "bulk": 1.93}}, "r²SCAN_sites": {"about": "The 2 most disturbed of the boundary's unlike sites, and then the bulk's.", "columns": ["element", "height_over_the_boundary_A", "in_each_repeat", "bonds", "shortest_bond_A", "mean_bond_A", "voronoi_volume_A3", "bader_charge_e"], "rows": [["Ta", 0.0, 1, 6, 2.26, 2.26, 11.9, 1.81], ["C", 1.34, 2, 6, 2.21, 2.24, 11.0, -1.96], ["Ta", "bulk", null, 6, 2.23, 2.23, 11.1, 2.01], ["C", "bulk", null, 6, 2.23, 2.23, 11.1, -2.01]]}, "r²SCAN_structure": {"about": "The relaxed bicrystal, in Cartesian Å. One boundary lies at z = 12.94, and the other at about 0.", "cell": [[3.155, 0.0, 0.0], [1.578, 2.732, 0.0], [0.0, 0.0, 25.886]], "atoms": ["Ta 1.58 0.91 0.00", "C 3.16 1.82 1.34", "Ta 0.00 0.00 2.60", "C 1.58 0.91 3.88", "Ta 3.16 1.82 5.20", "C 0.00 0.00 6.47", "Ta 1.58 0.91 7.74", "C 3.16 1.82 9.06", "Ta 0.00 0.00 10.35", "C 1.58 0.91 11.60", "Ta 3.16 1.82 12.94", "C 1.58 0.91 14.29", "Ta 0.00 0.00 15.54", "C 3.16 1.82 16.83", "Ta 1.58 0.91 18.14", "C 0.00 0.00 19.41", "Ta 3.16 1.82 20.68", "C 1.58 0.91 22.00", "Ta 0.00 0.00 23.29", "C 3.16 1.82 24.54"]}, "notes_on_the_results": {"doubts": ["On average its cut runs about 3 Å to one side of the boundary's plane, so one face may keep most or all of the boundary.", "On the final mesh the cleaved cell has a force of 0.3 eV/Å left.", "So small an energy is sensitive to the k-points. ", "In r²SCAN and RPBE the cleaved cell is spin-polarised."]}, "run_times": ["search for the boundary's low forms, on the learned potential NEP89 (in LAMMPS) and the learned potential PET-MAD, 2 runs: 279 to 407 s each on 16 vCPUs (AMD EPYC, Intel Xeon).", "r²SCAN relaxation of the bulk, in our DFT code (2 atoms): 16 s on 16 vCPUs (AMD EPYC).", "r²SCAN relaxation of one form of the boundary, with single points of it and of the perfect crystal, in our DFT code (20 atoms): 229 s on 8 vCPUs (Intel Xeon).", "r²SCAN single points of the bicrystal and the perfect crystal, in our DFT code (10 atoms): 506 s on 8 vCPUs (AMD EPYC 9755).", "search for the weakest cut, on the learned potential PET-MAD, 2 runs (20 to 80 atoms): 20 to 37 s each on 16 vCPUs (AMD EPYC, Intel Xeon).", "r²SCAN relaxation and single point of the cleaved cell, in our DFT code, 3 runs (12 to 20 atoms): 241 to 895 s each on 8 vCPUs (AMD EPYC, Intel Xeon).", "search for the weakest cut, by annealing on broken bonds and then on the learned potential PET-MAD, 2 runs (20 to 80 atoms): 47 to 112 s each on 16 vCPUs (AMD EPYC, Intel Xeon).", "r²SCAN relaxation and single point of the cleaved cell, in our DFT code, 2 runs (80 atoms): 80 to 87 s each on one H100.", "PBEsol relaxation of the bulk, in our DFT code (2 atoms): 16 s on 16 vCPUs (AMD EPYC).", "PBEsol single points of the bicrystal and the perfect crystal, in our DFT code (10 atoms): 292 s on 8 vCPUs (Intel Xeon).", "PBEsol single point of the cleaved cell, in our DFT code (80 atoms): 38 s on one H100.", "RPBE relaxation of the bulk, in our DFT code (2 atoms): 18 s on 16 vCPUs (AMD EPYC).", "RPBE single points of the bicrystal and the perfect crystal, in our DFT code (10 atoms): 502 s on 8 vCPUs (Intel Xeon).", "RPBE single point of the cleaved cell, in our DFT code (80 atoms): 36 s on one H100.", "search for the perfect crystal's weakest flat cut, on the learned potential PET-MAD (12 atoms): 18 s on 8 vCPUs (AMD EPYC)."]}